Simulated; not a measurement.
{"series": "Ordered monolayers: R = 1H,1H,2H,2H-perfluorodecyl; bare rutile TiO₂(110); 3.49 molecules per nm²", "what_changes": "the head", "about": "These values are gathered from the members' own records, and the series may have further members that aren't given here. A pair of members is compared in the methods that have both. The methods disagree on it if two put it in opposite orders, each by more than any stated margin, and it's otherwise too close to tell if one is within that margin. Signs are counted likewise. A percentage is null where the mean size is within the margin. Agreement between methods doesn't show that they're right.", "quantities": [{"quantity": "the energy of the equation, per molecule, in eV", "methods_and_checks": ["Plane-wave PAW DFT in VASP 6.6.1, at 0 K with no vibrations. rev-vdW-DF2 relaxed the structures, and r²SCAN+rVV10, optB88-vdW and BEEF-vdW are single points on those. These calculations missed our marks against measured monolayers, as their changes of work function are off by 69 to 87%, mostly too negative, and their energies are unchecked. A second, harder search of 55 random layers found a packing over 0.1 eV lower for 3 of them, by up to 0.3 eV (16%). It moved their changes of work function, which depend strongly on the packing, by about 0.14 eV (12%) on average, and by up to 1.6 eV."], "members": [{"member": "R–COOH → RCOO* + H*", "note": "Protons moved as it relaxed. In each cell the molecules have given 1 to the face, where by the equation they give 2. The values are of the relaxed structure.", "rev-vdW-DF2": -2.2, "r²SCAN+rVV10": -2.51, "optB88-vdW": -2.77, "BEEF-vdW": -2.0}, {"member": "R–NH₂ → RNH₂*", "rev-vdW-DF2": -1.81, "r²SCAN+rVV10": -2.1, "optB88-vdW": -2.39, "BEEF-vdW": -1.66}, {"member": "R–OH → RO* + H*", "note": "Protons moved as it relaxed. In each cell the molecules have given 1 to the face, where by the equation they give 2. The values are of the relaxed structure.", "rev-vdW-DF2": -1.85, "r²SCAN+rVV10": -2.12, "optB88-vdW": -2.42, "BEEF-vdW": -1.73}, {"member": "R–PO(OH)₂ → RPO₃H* + H*", "rev-vdW-DF2": -2.77, "r²SCAN+rVV10": -3.13, "optB88-vdW": -3.33, "BEEF-vdW": -2.32}, {"member": "R–SH → RS* + H*", "note": "Protons moved as it relaxed. In each cell the molecules have given 1 to the face, where by the equation they give 2. The values are of the relaxed structure.", "rev-vdW-DF2": -1.53, "r²SCAN+rVV10": -1.76, "optB88-vdW": -2.06, "BEEF-vdW": -1.35}, {"member": "R–SO₃H → RSO₃* + H*", "rev-vdW-DF2": -2.42, "r²SCAN+rVV10": -2.82, "optB88-vdW": -3.02, "BEEF-vdW": -2.11}], "agreement": {"margin": 0.1, "all methods": {"on_each_member's_sign": {"agree": 6, "disagree": 0}, "on_each_pair's_order": {"agree": 14, "disagree": 0, "too_close_to_tell": 1}}, "r²SCAN+rVV10 against rev-vdW-DF2": {"on_each_member's_sign": {"agree": 6, "disagree": 0}, "on_each_pair's_order": {"agree": 14, "disagree": 0, "too_close_to_tell": 1}, "mean_difference": -0.31, "mean_absolute_difference_as_percent_of_the_mean_size": 14.8, "mean_absolute_difference_in_changes_between_members_as_percent_of_their_mean_size": 13.6}, "optB88-vdW against rev-vdW-DF2": {"on_each_member's_sign": {"agree": 6, "disagree": 0}, "on_each_pair's_order": {"agree": 14, "disagree": 0, "too_close_to_tell": 1}, "mean_difference": -0.568, "mean_absolute_difference_as_percent_of_the_mean_size": 27.1, "mean_absolute_difference_in_changes_between_members_as_percent_of_their_mean_size": 4.9}, "BEEF-vdW against rev-vdW-DF2": {"on_each_member's_sign": {"agree": 6, "disagree": 0}, "on_each_pair's_order": {"agree": 14, "disagree": 0, "too_close_to_tell": 1}, "mean_difference": 0.235, "mean_absolute_difference_as_percent_of_the_mean_size": 11.2, "mean_absolute_difference_in_changes_between_members_as_percent_of_their_mean_size": 25.7}}}, {"quantity": "the change of work function, in eV", "methods_and_checks": ["Plane-wave PAW DFT in VASP 6.6.1, at 0 K with no vibrations. rev-vdW-DF2 relaxed the structures, and r²SCAN+rVV10, optB88-vdW and BEEF-vdW are single points on those. These calculations missed our marks against measured monolayers, as their changes of work function are off by 69 to 87%, mostly too negative, and their energies are unchecked. A second, harder search of 55 random layers found a packing over 0.1 eV lower for 3 of them, by up to 0.3 eV (16%). It moved their changes of work function, which depend strongly on the packing, by about 0.14 eV (12%) on average, and by up to 1.6 eV."], "members": [{"member": "R–COOH → RCOO* + H*", "note": "Protons moved as it relaxed. In each cell the molecules have given 1 to the face, where by the equation they give 2. The values are of the relaxed structure.", "rev-vdW-DF2": 0.21, "r²SCAN+rVV10": 0.17, "optB88-vdW": 0.22, "BEEF-vdW": 0.29}, {"member": "R–NH₂ → RNH₂*", "rev-vdW-DF2": -0.75, "r²SCAN+rVV10": -0.77, "optB88-vdW": -0.75, "BEEF-vdW": -0.7}, {"member": "R–OH → RO* + H*", "note": "Protons moved as it relaxed. In each cell the molecules have given 1 to the face, where by the equation they give 2. The values are of the relaxed structure.", "rev-vdW-DF2": -0.18, "r²SCAN+rVV10": -0.16, "optB88-vdW": -0.17, "BEEF-vdW": -0.1}, {"member": "R–PO(OH)₂ → RPO₃H* + H*", "rev-vdW-DF2": 0.78, "r²SCAN+rVV10": 0.82, "optB88-vdW": 0.8, "BEEF-vdW": 0.89}, {"member": "R–SH → RS* + H*", "note": "Protons moved as it relaxed. In each cell the molecules have given 1 to the face, where by the equation they give 2. The values are of the relaxed structure.", "rev-vdW-DF2": 0.18, "r²SCAN+rVV10": 0.22, "optB88-vdW": 0.19, "BEEF-vdW": 0.27}, {"member": "R–SO₃H → RSO₃* + H*", "rev-vdW-DF2": 1.1, "r²SCAN+rVV10": 1.16, "optB88-vdW": 1.12, "BEEF-vdW": 1.24}], "agreement": {"margin": 0.3, "all methods": {"on_each_member's_sign": {"agree": 3, "disagree": 0, "too_close_to_tell": 3}, "on_each_pair's_order": {"agree": 14, "disagree": 0, "too_close_to_tell": 1}}, "r²SCAN+rVV10 against rev-vdW-DF2": {"on_each_member's_sign": {"agree": 3, "disagree": 0, "too_close_to_tell": 3}, "on_each_pair's_order": {"agree": 14, "disagree": 0, "too_close_to_tell": 1}, "mean_difference": 0.0167, "mean_absolute_difference_as_percent_of_the_mean_size": 6.9, "mean_absolute_difference_in_changes_between_members_as_percent_of_their_mean_size": 5.8}, "optB88-vdW against rev-vdW-DF2": {"on_each_member's_sign": {"agree": 3, "disagree": 0, "too_close_to_tell": 3}, "on_each_pair's_order": {"agree": 14, "disagree": 0, "too_close_to_tell": 1}, "mean_difference": 0.0117, "mean_absolute_difference_as_percent_of_the_mean_size": 2.2, "mean_absolute_difference_in_changes_between_members_as_percent_of_their_mean_size": 1.1}, "BEEF-vdW against rev-vdW-DF2": {"on_each_member's_sign": {"agree": 3, "disagree": 0, "too_close_to_tell": 3}, "on_each_pair's_order": {"agree": 14, "disagree": 0, "too_close_to_tell": 1}, "mean_difference": 0.0917, "mean_absolute_difference_as_percent_of_the_mean_size": 17.2, "mean_absolute_difference_in_changes_between_members_as_percent_of_their_mean_size": 4.5}}}]}